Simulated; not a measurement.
{"formula": "Fr3Cu3As2", "space_group": "R-3m", "property": "band gap", "method": {"name": "HSE06, without phonons or spin–orbit coupling, but for the values that name the coupling", "program": "dft", "known_error": "In our tests on 80 compounds of Cu or Ag, HSE06 missed the measured gap by 0.35 eV on average, and was usually too narrow."}, "notes": ["The change that spin–orbit coupling makes to the gap is from HSE06 made self-consistent with it.", "Coordinates of k are in the reciprocal axes of the conventional cell.", "The remaining notes are on the crystal's structure and ground state.", "Nearly all the compounds of Fr from which the hull is built are copies of like elements' compounds, so a missing competing phase is likelier than usual."], "structure": {"cell": {"a": 6.373, "c": 21.137}, "sites": [["Fr", "3a", 0, 0, 0], ["Fr", "6c", 0, 0, 0.4093], ["Cu", "9d", 0.5, 0, 0.5], ["As", "6c", 0, 0, 0.2338]], "relaxed_in": "r²SCAN+rVV10", "starting_structure": "a guess, made by putting other elements into another crystal's structure, with its cell estimated from like compounds, by learned potentials and a fit to DFT's volumes"}, "values": {"band_gap_eV": 1.91, "gap_type": "direct", "valence_top_at": "zone-boundary point k = (0, 0.5, 1)", "conduction_bottom_at": "zone-boundary point k = (0, 0.5, 1)", "least_direct_gap_eV": 1.91, "band_gap_with_spin_orbit_eV": 1.9, "least_direct_gap_with_spin_orbit_eV": 1.9}, "ground_state": {"method": "r²SCAN+rVV10", "program": "dft", "energy_above_hull_meV_per_atom": 17, "band_gap_eV": 1.43, "band_gap_with_spin_orbit_eV": 1.42, "magnetic_order": "none"}, "run_times": {"this_property": ["HSE06 single point with band energies (8 atoms, 108 k-points, bands at 3 k-points): 20 s on 32 vCPUs (AMD EPYC).", "HSE06 single point with band energies (8 atoms, 16 k-points, bands at 1 k-point): 13 s on 16 vCPUs (Intel Xeon).", "HSE06+SOC single point with band energies (8 atoms, 16 k-points, bands at 1 k-point): 5.6 min on 32 vCPUs (Intel Xeon).", "Together these used 3.2 vCPU-hours."]}}